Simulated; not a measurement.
{"formula": "KBeAcF6", "space_group": "P2_1/m", "property": "orbital make-up of the electronic states", "method": {"name": "r²SCAN, with Löwdin's projections of the states", "program": "our DFT code", "known_error": "In our tests on 61 crystals, our DFT code and VASP agreed within 0.05 eV on a centre and 1 point on a share nine times in ten, but another choice of orbitals often changes a share by 10 to 60% of itself, and typically moves a centre by 0.1 eV, or by 0.3 for an early metal's d and 0.7 for a metal's p."}, "notes": ["Our DFT code projects the states on free atoms' orbitals, made orthogonal by Löwdin's method, and our own script averages over energy, so counts and shares are approximate.", "A shell's centre is the mean energy of the middle 80% of its filled states, over all its element's atoms, and its marks are the means around their 10% and 90% points. Its count includes its share of the bonds, so a formally empty shell has one too.", "What a shell has below the lowest energy that is counted, as in the 2s bands of N, O and F, is left out, so its count can be short.", "Energies are from the valence-band top, and states are counted down to −12 eV, or −17 for K 3p. A shell may have gaps between its marks, so its centre is a mean and needn't be a level. Weight in a distant band can pull a mark far out, and the centre too.", "The shares of the highest filled and the lowest empty state are means over any states that are degenerate with them. Those within 0.3 eV can differ, since a flatter band nearby can outweigh that state.", "The d shell of Ac is wide enough to take in part of the neighbours' states, so its weight in the filled states can be too high.", "The f shell of Ac is empty in the free atom, so its count is mixed in from other states, and its weight in the filled states depends much on the projection.", "The values leave out spin–orbit coupling.", "The remaining notes are on the crystal's structure and ground state.", "The gap of a halide in r²SCAN is typically 25 to 35% too narrow, by our tests."], "caution": "Some of these results are doubtful; see the notes after them.", "structure": {"cell": {"a": 6.092, "b": 6.482, "c": 7.493, "beta": 111.21}, "sites": [["K", "2e", 0.0692, 0.25, 0.208], ["Be", "2e", 0.7421, 0.25, 0.5], ["Ac", "2e", 0.3865, 0.25, 0.8121], ["F", "2e", 0.4961, 0.25, 0.5161], ["F", "2e", 0.9352, 0.25, 0.7032], ["F", "4f", 0.2281, 0.5613, 0.6156], ["F", "4f", 0.2893, 0.4983, 0.0313]], "relaxed_in": "r²SCAN", "starting_structure": "a guess, made by putting other elements into another crystal's structure, and relaxing or resizing it with learned potentials"}, "values": {"filled_shells": {"K 3p": {"electrons_per_atom": 6.0, "centre_eV": -9.22, "lower_mark_eV": -9.3, "upper_mark_eV": -9.2}, "Ac 6d": {"electrons_per_atom": 0.8, "centre_eV": -1.73, "lower_mark_eV": -3.0, "upper_mark_eV": -0.7}, "Ac 5f": {"electrons_per_atom": 0.4, "centre_eV": -1.16, "lower_mark_eV": -3.2, "upper_mark_eV": -0.4}, "F 2p": {"electrons_per_atom": 5.6, "centre_eV": -1.13, "lower_mark_eV": -2.8, "upper_mark_eV": -0.2}}, "shares_within_0.3_eV_of_the_valence_band_top_percent": {"F 2p": 96, "Ac 5f": 1, "the rest": 3}, "shares_within_0.3_eV_of_the_conduction_band_bottom_percent": {"Ac 6d": 4, "F 2p": 1, "Ac 5f": 1, "the rest": 94}, "shares_of_the_highest_filled_state_percent": {"F 2p": 96, "the rest": 4}, "shares_of_the_lowest_empty_state_percent": {"Ac 6d": 3, "Ac 5f": 1, "the rest": 96}}, "ground_state": {"method": "r²SCAN", "program": "our DFT code", "energy_above_hull_meV_per_atom": 35, "magnetic_order": "none"}, "notes_on_the_results": {"notes": ["The highest energy at which K 3p holds most of the states is −9.15 eV, and the next band begins 5.65 eV above that.", "The rest of the states lies in shells that aren't named, such as most elements' outer s, or in no orbital, as between the atoms. At the conduction-band bottom it is so large that the named shells are a poor description. Most metals' empty p shells aren't projected on, so their neighbours' counts and shares take in part of that weight."]}, "run_times": {"this_property": ["Our DFT code, r²SCAN single point with density of states (18 atoms, 80 k-points, 720-point k-mesh for the density of states): 64 s on 16 vCPUs (Intel Xeon)."]}}